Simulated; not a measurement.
{"formula": "KNbBr6", "space_group": "C2/c", "property": "effective masses", "method": {"name": "r²SCAN+rVV10 without spin–orbit coupling or phonons, as the bare bands' conductivity masses, averaged over each edge's carriers at 300 K", "program": "The DFT code and BoltzTraP2 26.3.1", "known_error": "We have no test on bands as narrow as its holes', whose masses depend strongly on the functional, and whose real carriers often hop as small polarons, while in our tests the electrons' masses of 12 semiconductors were 8% off HSE06's."}, "notes": ["A carrier's mass is the harmonic mean over directions.", "The distance to the next band is the least at one k-point, among the states within 0.1 eV of the edge.", "Coordinates of k are in the reciprocal axes of the conventional cell.", "The remaining notes are on the crystal's structure and ground state.", "The gap of a halide in r²SCAN+rVV10 is typically 25 to 35% too narrow, by our tests."], "structure": {"cell": {"a": 10.28, "b": 8.915, "c": 11.183, "beta": 93.73}, "sites": [["K", "4e", 0, 0.5192, 0.25], ["Nb", "4c", 0.25, 0.25, 0], ["Br", "8f", 0.0253, 0.1739, 0.9207], ["Br", "8f", 0.1831, 0.4762, 0.5039], ["Br", "8f", 0.1851, 0.2126, 0.2135]], "relaxed_in": "r²SCAN+rVV10", "starting_structure": "a guess, made by putting other elements into another crystal's structure, and relaxing or resizing it with learned potentials"}, "values": {"electron_mass_mₑ": 2.1, "electron_masses_by_direction_mₑ": {"at 8° from c": 1.3, "along b": 2.0, "at 8° from the normal to the bc plane": 6.3}, "electron_density_of_states_mass_mₑ": 2.2, "effective_density_of_conduction_states_at_300_K_per_cm3": 8.2e+19, "conduction_bottom_at": "zone-boundary point k = (1, 0, 0)", "distance_to_the_next_conduction_band_eV": 0.1, "hole_mass_mₑ": 4.7, "hole_masses_by_direction_mₑ": {"at 10° from a": 2.3, "at 10° from the normal to the ab plane": 8.2, "along b": 11}, "hole_density_of_states_mass_mₑ": 9.8, "effective_density_of_valence_states_at_300_K_per_cm3": 7.7e+20, "valence_top_at": "near k = (0.11, 0, −0.15)", "distance_to_the_next_valence_band_eV": 0.0}, "ground_state": {"method": "r²SCAN+rVV10", "program": "dft", "energy_above_hull_meV_per_atom": 0, "magnetic_order": "none"}, "run_times": {"this_property": ["r²SCAN+rVV10 single point with band energies, 6 runs (16 atoms, 18 k-points): from 12 s (bands at 34 k-points) to 34 s (bands at 320 k-points) on 16 vCPUs (Intel Xeon), summing to 2.4 min.", "r²SCAN+rVV10 single point with band energies (16 atoms, 18 k-points, bands at 1 k-point): 27 s on 4 vCPUs (Intel Xeon).", "BoltzTraP2, band interpolation and Boltzmann transport (16 atoms, 15 bands, 756 irreducible k-points): 24 s on 4 vCPUs (AMD EPYC).", "Together these used 42 vCPU-minutes."]}}